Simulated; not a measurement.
{"formula": "Y3AgSnS7", "space_group": "P6_3", "property": "Bader charges", "method": {"name": "r²SCAN, with Bader's analysis of the density", "program": "our DFT code", "known_error": "In our tests on over 100 crystals, our DFT code's and VASP's mean charges of an element differed by 0.01 e in the median, and by about 0.3 e at most, in perchlorates, where our DFT code's match a calculation with all the electrons."}, "notes": ["Sites are numbered by element in the order of the structure's list, and are given only where an element's atoms differ by 0.05 e or more.", "A Bader charge is not an oxidation state: in a salt it's usually smaller, and in an alloy it also counts how the atoms share the space.", "Our own script averages the atoms' charges, and gives any maximum of the density on a bond between two like atoms of a non-metal or metalloid to those atoms.", "The values leave out spin–orbit coupling.", "The remaining notes are on the crystal's structure and ground state.", "r²SCAN puts Cu's and Ag's filled d levels too high, so such a compound's gap is typically 0.6 to 1.1 eV too narrow, and can close."], "structure": {"cell": {"a": 9.785, "c": 6.264}, "sites": [["Ag", "2a", 0, 0, 0], ["Y", "6c", 0.1535, 0.3628, 0.2445], ["Sn", "2b", "1/3", "2/3", 0.806], ["S", "2b", "1/3", "2/3", 0.4247], ["S", "6c", 0.0847, 0.5626, -0.0108], ["S", "6c", 0.1223, 0.2717, 0.661]], "relaxed_in": "r²SCAN", "starting_structure": "a guess, made by putting other elements into another crystal's structure, and relaxing or resizing it with learned potentials"}, "values": {"mean_charges_e": {"Ag": 0.31, "Y": 2.06, "Sn": 1.62, "S": -1.16}, "charges_of_unlike_sites_e": {"S1": -1.11, "S2": -1.1, "S3": -1.23}, "mean_basin_volumes_Å3": {"Ag": 17.5, "Y": 14.9, "Sn": 16.0, "S": 25.9}}, "ground_state": {"method": "r²SCAN", "program": "our DFT code", "energy_above_hull_meV_per_atom": 41, "magnetic_order": "none"}, "run_times": {"this_property": ["Our DFT code, r²SCAN single point with Bader charges (24 atoms, 96 k-points): 16 s on 16 vCPUs (AMD EPYC)."]}}